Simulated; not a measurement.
{"formula": "TiTa4S8", "space_group": "P6_3/mmc", "property": "orbital make-up of the electronic states", "method": {"name": "r²SCAN, with Löwdin's projections of the states", "program": "our DFT code", "known_error": "In our tests on 61 crystals, our DFT code and VASP agreed within 0.05 eV on a centre and 1 point on a share nine times in ten, but another choice of orbitals often changes a share by 10 to 60% of itself, and typically moves a centre by 0.1 eV, or by 0.3 for an early metal's d and 0.7 for a metal's p."}, "notes": ["Our DFT code projects the states on free atoms' orbitals, made orthogonal by Löwdin's method, and our own script averages over energy, so counts and shares are approximate.", "A shell's centre is the mean energy of the middle 80% of its filled states, over all its element's atoms, and its marks are the means around their 10% and 90% points. Its count includes its share of the bonds, so a formally empty shell has one too.", "Energies are from the Fermi level, and states are counted down to −17 eV. A shell may have gaps between its marks, so its centre is a mean and needn't be a level. Weight in a distant band can pull a mark far out, and the centre too.", "Densities of states are of both spins, and are converged to about 5%, except beside narrow peaks and in dips. Those at the Fermi level are averaged over about 0.1 eV, so beside a steep edge they take in its tail.", "The rest of the states lies in shells that aren't named, such as most elements' outer s, or in no orbital, as between the atoms. Most metals' empty p shells aren't projected on, so their neighbours' counts and shares take in part of that weight.", "These states are calculated without spin–orbit coupling, which would split Ta 5d.", "The remaining notes are on the crystal's structure and ground state.", "Without a U, r²SCAN can turn an insulating sulfide or selenide with moments into a metal, as r²SCAN did GaV₄S₈ in our tests, though most such metals had no gap in HSE06 either.", "r²SCAN can give a metal moments that are too large, or that the real one lacks, and can choose the wrong order."], "caution": "The crystal's structure or ground state is in some doubt; see the notes after the results.", "structure": {"cell": {"a": 6.641, "c": 12.47}, "sites": [["Ti", "2a", 0, 0, 0], ["Ta", "2b", 0, 0, 0.25], ["Ta", "6h", 0.4949, 0.9898, 0.25], ["S", "4f", "1/3", "2/3", 0.1227], ["S", "12k", 0.167, 0.334, 0.6243]], "relaxed_in": "r²SCAN", "starting_structure": "a guess, made by putting other elements into another crystal's structure, and relaxing or resizing it with learned potentials"}, "values": {"filled_shells": {"Ti 3d": {"electrons_per_atom": 2.7, "centre_eV": -2.82, "lower_mark_eV": null, "upper_mark_eV": -0.2}, "Ta 5d": {"electrons_per_atom": 4.0, "centre_eV": null, "lower_mark_eV": null, "upper_mark_eV": -0.5}, "S 3p": {"electrons_per_atom": 4.5, "centre_eV": -4.15, "lower_mark_eV": -6.3, "upper_mark_eV": -2.3}}, "states_at_the_fermi_level_per_eV_per_atom": 0.33, "mean_states_per_eV_per_atom_in_ranges_from_the_fermi_level": {"−1.5 to 0 eV": 0.41, "−0.3 to 0 eV": 0.44, "0 to 0.3 eV": 0.22, "0 to 1.5 eV": 0.29}, "shares_at_the_fermi_level_percent": {"Ta 5d": 46, "Ti 3d": 35, "S 3p": 15, "the rest": 5}, "states_at_the_fermi_level_per_eV_per_atom_of_its_element": {"Ti 3d": 1.47, "Ta 5d": 0.48, "S 3p": 0.078}}, "ground_state": {"method": "r²SCAN", "program": "our DFT code", "energy_above_hull_meV_per_atom": 0, "magnetic_order": "antiferromagnetic"}, "notes_on_the_results": {"notes": ["Part of Ta 5d lies far down, among the s bands, which pull its lower mark down to −9.8 eV, and can pull its centre too, which comes out at −3.35 eV, so neither is given as a value.", "Part of Ti 3d lies far down, among the s bands, which pull its lower mark down to −7.8 eV, so that isn't given as a value.", "Within 1.5 eV of the Fermi level the density of states, per eV and atom and averaged over about 0.1 eV, is highest (0.73) at −0.80 eV. It stays above half of that from −1.13 to −0.12 eV. Within 1.5 eV of the Fermi level it is lowest (0.029) at the lower end of that range.", "The remaining notes are on the crystal's structure and ground state.", "A distortion to a lower symmetry shifts atoms by up to 0.01 Å, which is averaged out in the structure that is given."]}, "run_times": {"this_property": ["Our DFT code, r²SCAN single point with density of states (26 atoms, 108 k-points, 864-point k-mesh for the density of states, spin-polarised): 9.4 min on 16 vCPUs (AMD EPYC)."]}}